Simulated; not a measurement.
{"series": "Mo at the grain boundaries of Ir (fcc)", "what_changes": "the boundary", "about": "These values are gathered from the members' own records, and the series may have further members that aren't given here. A pair of members is compared in the methods that have both. The methods disagree on it if two put it in opposite orders, each by more than any stated margin, and it's otherwise too close to tell if one is within that margin. Signs are counted likewise. A percentage is null where the mean size is within the margin. Agreement between methods doesn't show that they're right.", "quantities": [{"quantity": "segregation energy, in eV: the guest's lowest form at the boundary less its lowest in the bulk, so negative where it's bound", "methods_and_checks": ["r²SCAN relaxations, from a learned potential's search, with the other methods as single points on those structures, scaled to their own lattices. They're at 0 K, with one guest in a small periodic cell. In our tests on 14 cases in metals, twice the area moved the lowest segregation energy by 0.04 eV on average (6% of the mean size, and at most 0.20 eV), and the change in the work of separation by 0.05 eV on average (5% of the mean size, and at most 0.39 eV). Harder searches on other potentials found a form over 0.05 eV lower, in the bulk or at the boundary, in none of 40 random cases, and on the faces in 1 of 40. This sort missed its lab check, of segregation energies in metals. Differences between guests' enthalpies in one metal were off by 0.43 eV, or 139% of their measured size. The median of three of our higher-energy boundaries stood for a polycrystal. Ours is the lowest site's energy at 0 K, while a measurement is made hot, and averages over many sites."], "members": [{"member": "Σ3 (111)[1-10] symmetric tilt boundary", "r²SCAN": -0.08, "PBEsol": -0.08, "RPBE": -0.07}, {"member": "Σ11 (113)[1-10] symmetric tilt boundary", "r²SCAN": -0.04, "PBEsol": -0.05, "RPBE": -0.04}, {"member": "Σ3 (112)[1-10] symmetric tilt boundary", "r²SCAN": -0.05, "PBEsol": -0.06, "RPBE": -0.05}, {"member": "Σ9 (221)[1-10] symmetric tilt boundary", "r²SCAN": -0.2, "PBEsol": -0.19, "RPBE": -0.18}, {"member": "Σ5 (001) twist boundary", "r²SCAN": -0.19, "PBEsol": -0.19, "RPBE": -0.18}, {"member": "Σ7 (321)[-111] symmetric tilt boundary", "r²SCAN": -0.01, "PBEsol": -0.01, "RPBE": -0.01}, {"member": "Σ9 (114)[1-10] symmetric tilt boundary", "r²SCAN": -0.34, "PBEsol": -0.41, "RPBE": -0.33}, {"member": "Σ5 (210)[001] symmetric tilt boundary", "r²SCAN": -0.09, "PBEsol": -0.09, "RPBE": -0.08}, {"member": "Σ5 (310)[001] symmetric tilt boundary", "r²SCAN": -0.28, "PBEsol": -0.27, "RPBE": -0.26}], "agreement": {"margin": 0.05, "all methods": {"on_each_member's_sign": {"agree": 6, "disagree": 0, "too_close_to_tell": 3}, "on_each_pair's_order": {"agree": 27, "disagree": 0, "too_close_to_tell": 9}}, "PBEsol against r²SCAN": {"on_each_member's_sign": {"agree": 6, "disagree": 0, "too_close_to_tell": 3}, "on_each_pair's_order": {"agree": 27, "disagree": 0, "too_close_to_tell": 9}, "mean_difference": -0.00778, "mean_absolute_difference_as_percent_of_the_mean_size": 8.6, "mean_absolute_difference_in_changes_between_members_as_percent_of_their_mean_size": 16.3}, "RPBE against r²SCAN": {"on_each_member's_sign": {"agree": 6, "disagree": 0, "too_close_to_tell": 3}, "on_each_pair's_order": {"agree": 27, "disagree": 0, "too_close_to_tell": 9}, "mean_difference": 0.00889, "mean_absolute_difference_as_percent_of_the_mean_size": 6.3, "mean_absolute_difference_in_changes_between_members_as_percent_of_their_mean_size": 6.5}}}, {"quantity": "change in the ideal work of separation, in eV for each guest, when the boundary is parted into two free faces, with the guest in its lowest form on or just under either face", "methods_and_checks": ["r²SCAN relaxations, from a learned potential's search, with the other methods as single points on those structures, scaled to their own lattices. They're at 0 K, with one guest in a small periodic cell. In our tests on 14 cases in metals, twice the area moved the lowest segregation energy by 0.04 eV on average (6% of the mean size, and at most 0.20 eV), and the change in the work of separation by 0.05 eV on average (5% of the mean size, and at most 0.39 eV). Harder searches on other potentials found a form over 0.05 eV lower, in the bulk or at the boundary, in none of 40 random cases, and on the faces in 1 of 40. This sort passed its lab check, of the sign of a guest's effect on cohesion in metals. Most of those measurements are loose, and the size of the change is unchecked."], "members": [{"member": "Σ3 (111)[1-10] symmetric tilt boundary", "r²SCAN": -0.26, "PBEsol": -0.22, "RPBE": -0.23}, {"member": "Σ11 (113)[1-10] symmetric tilt boundary", "r²SCAN": 0.05, "PBEsol": 0.04, "RPBE": 0.04}, {"member": "Σ3 (112)[1-10] symmetric tilt boundary", "r²SCAN": -0.13, "PBEsol": -0.11, "RPBE": -0.12}, {"member": "Σ9 (221)[1-10] symmetric tilt boundary", "r²SCAN": -0.21, "PBEsol": -0.2, "RPBE": -0.19}, {"member": "Σ5 (001) twist boundary", "r²SCAN": -0.13, "PBEsol": -0.1, "RPBE": -0.12}, {"member": "Σ7 (321)[-111] symmetric tilt boundary", "r²SCAN": -0.24, "PBEsol": -0.24, "RPBE": -0.23}, {"member": "Σ9 (114)[1-10] symmetric tilt boundary", "note": "The parted cell's thin grains or its second boundary changed as it relaxed. ", "r²SCAN": -0.03, "PBEsol": 0.06, "RPBE": -0.03}, {"member": "Σ5 (210)[001] symmetric tilt boundary", "note": "So its faces are metastable, and the value of a guest that disturbs them is unsure by up to about 0.5 eV.", "r²SCAN": -0.1, "PBEsol": -0.09, "RPBE": -0.1}, {"member": "Σ5 (310)[001] symmetric tilt boundary", "r²SCAN": 0.02, "PBEsol": 0.03, "RPBE": 0.01}], "agreement": {"margin": 0.05, "all methods": {"on_each_member's_sign": {"agree": 6, "disagree": 0, "too_close_to_tell": 3}, "on_each_pair's_order": {"agree": 27, "disagree": 0, "too_close_to_tell": 9}}, "PBEsol against r²SCAN": {"on_each_member's_sign": {"agree": 6, "disagree": 0, "too_close_to_tell": 3}, "on_each_pair's_order": {"agree": 27, "disagree": 0, "too_close_to_tell": 9}, "mean_difference": 0.0222, "mean_absolute_difference_as_percent_of_the_mean_size": 18.8, "mean_absolute_difference_in_changes_between_members_as_percent_of_their_mean_size": 23.7}, "RPBE against r²SCAN": {"on_each_member's_sign": {"agree": 6, "disagree": 0, "too_close_to_tell": 3}, "on_each_pair's_order": {"agree": 28, "disagree": 0, "too_close_to_tell": 8}, "mean_difference": 0.00667, "mean_absolute_difference_as_percent_of_the_mean_size": 8.5, "mean_absolute_difference_in_changes_between_members_as_percent_of_their_mean_size": 11.6}}}]}